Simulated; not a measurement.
{"reaction": "Rh(acac) + Si2H6 → Rh(SiH3)2(acac)", "what": "Oxidative addition in the gas: the metal inserts into the Si–SiH3 bond of Si2H6.", "abbreviations": {"acac": "acetylacetonate, C5H7O2"}, "about": "One reaction of two uncharged molecules in the gas. The first is a precursor for atomic layer or chemical vapour deposition, a fragment of one or the product of its earlier exchanges, and the other a co-reactant, etchant, by-product or radical that it may meet. Such reactions run where doses overlap, and are only analogues of those on a surface. The reaction was listed by rule, so the same pair may react faster in another way, and its molecules may never have been made. Each is taken as a monomer, though some, such as BH3 and many of Al's, dimerise. Formulas show which atoms are joined, and no multiple bonds.", "method": {"program": "PySCF 2.15.1, in Gaussian basis sets with density fitting. Elements beyond Kr have scalar-relativistic core potentials, and lighter ones no relativity.", "search": "The learned potential OrbMol-v2 searched each molecule's shapes, conformers and spins. It sought the path from random guesses with the bonds half made, and by drawing the free molecules together, and followed each saddle down on both sides. Isomers of one complex are taken to interconvert freely.", "structures": "The lowest few forms of each molecule and the lowest path's saddles were relaxed in ωB97X-D3(BJ), in def2-TZVP with def2-SVP on C and H. So were that path's intermediates, and the reactants' complex and the deepest one where the potential binds them by over 34 kJ/mol, in one whole spin. That functional also gave the harmonic vibrations (by finite differences), the dipoles, the Mayer bond orders and the Hirshfeld charges, whose free atoms are spherical, spin-restricted Hartree–Fock ones.", "energies": "Single points on those structures in def2-TZVPD, with no counterpoise correction. ωB97M-V is the main method, and each molecule has the spin that is lowest in it. Open shells are unrestricted, and so is a singlet saddle, pair's complex or molecule with a partly filled d shell, where ωB97X-D3(BJ) finds that lower. Those states were tested for stability only in that functional, from which the others start. The d⁰ molecules of Cr, Ru and Os were tested too, unless a doubt says otherwise, but are taken as open shells only where all four functionals prefer that by 8 kJ/mol or more, since exact exchange favours it. Other singlet molecules are restricted and untested. r²SCAN has no exact exchange, and usually puts barriers too low. Spin–orbit coupling is left out, but for the levels of free O, OH and halogen atoms, which are from separate first-order PBE0 runs in our DFT code.", "thermal_terms": "Ideal gases at 1 bar, of rigid rotors with unscaled harmonic vibrations, each in one conformer. The entropy of modes under about 100 cm⁻¹ is damped by Grimme's formula. All the methods share these terms.", "rates": "Transition-state theory from the free reactants over each saddle, with Eckart's tunnelling. That is in series with their meeting, as hard spheres 5 Å across, and with the products' parting, by detailed balance with such a meeting (or for a single product, with its falling apart at kT/h). They're forward rates, in the limit of high pressure, with any complex in a steady state. An error of 10 kJ/mol changes one eightfold at 300 °C. The shared entropies' error can be tenfold too, and isn't in the spread."}, "known_errors": ["Against measurements on small molecules, ωB97M-V missed three of our five marks. Its reaction enthalpies are off by 7 kJ/mol on average (8%) in 27 cases with no transition metal, which passed, and by 20 (24%) in 14 with one, which missed. Its 16 rates of abstraction are off threefold on average, which passed. Its 12 other rates are off twentyfold, and their changes between like cases by 106%, which missed. The worst are its only two of transition metals: Ti(NMe2)4 with NH3 is ten million times too slow, for no known reason, and Fe(CO)4 with H2, which changes spin, 20,000 times too fast. Its 20 activation energies are off by 7 kJ/mol (42%), which missed. In that order CCSD(T), which lacks that Ti case, is off by 6%, 16%, elevenfold, eightfold and 21%. Four more cases have no calculated rate. Nearly all the rates are of silanes and germanes, and none is of Mo, W, Ru, Rh or Ir, nor of an exchange between centres, a silylation, an addition to an oxo or a transfer of O.", "In 47 random cases with a rate, most of them small, a separate search from other random starts gave one over ten times higher in 1 (2%), by 300,000 times, and over ten times lower in 2.", "DFT refines only the potential's lowest saddle for a stage, unless that fails. "], "molecules": {"Rh(acac)": {"spin": "triplet", "other_spins_over_it_kJ_mol": {"singlet, as one determinant that mixes spins (⟨S²⟩ is 0.48 in ωB97M-V), so the pure spin's gap can be twice this": {"ωB97M-V": 2.5, "PW6B95-D3(BJ)": -4.1, "PBE0-D3(BJ)": 1.7, "r²SCAN-D4": -6.0}}, "charges_e": ["Rh +0.36"], "dipole_D": 0.15, "symmetry_number": 2}, "Si2H6": {"spin": "singlet", "reacting_bonds": ["Si–Si 2.33 Å, order 0.95"], "charges_e": ["Si +0.20"], "dipole_D": 0.0, "symmetry_number": 6}, "Rh(SiH3)2(acac)": {"spin": "singlet", "reacting_bonds": ["Rh–Si 2.12 Å, order 1.19", "Rh–Si 2.32 Å, order 0.84"], "charges_e": ["Rh +0.19"], "dipole_D": 2.16, "symmetry_number": 1}}, "the_parted_bond_in_the_product": "Si–Si 2.75 Å, order 0.35", "reaction_enthalpy_at_298_K_kJ_mol": {"ωB97M-V": -218.7, "PW6B95-D3(BJ)": -229.1, "PBE0-D3(BJ)": -232.4, "r²SCAN-D4": -281.0, "range": "62.3 kJ/mol, 26% of their mean size", "signs": "agree"}, "of_which_zero_point_kJ_mol": 8.3, "reaction_entropy_at_298_K_J_mol_K": -179.3, "ωB97M-V_reaction_free_energy_at_1_bar_kJ_mol": {"100 °C": -151.2, "200 °C": -132.6, "300 °C": -114.0, "400 °C": -95.6}, "paths": [{"whole_spin": "singlet", "tries": 88, "path": "The lowest found. A lower one may exist.", "stages": [{"no_saddle_in_DFT": "On the potential the free reactants can fall together into an intermediate with both the old and the new bonds with no barrier. ωB97X-D3(BJ) single points at 26 places on that approach, from +4 to -276 kJ/mol over those molecules in their lowest spins, rise by 10 kJ/mol, so there may be a barrier of up to about that, but a search from their top found no saddle of this reaction."}, {"saddle_between": "an intermediate with both the old and the new bonds and the product, by descents on the potential, whose saddle is like this one", "imaginary_mode_cm-1": "88i", "enthalpy_over_the_free_reactants_at_298_K_kJ_mol": {"ωB97M-V": -216.6, "PW6B95-D3(BJ)": -228.2, "PBE0-D3(BJ)": -231.7, "r²SCAN-D4": -278.1, "range": "61.5 kJ/mol, 26% of their mean size", "signs": "agree"}, "of_which_zero_point_kJ_mol": 8.5, "entropy_at_298_K_J_mol_K": -193.9, "parting": ["Si–Si 2.66 Å, order 0.43"], "forming": ["Rh–Si 2.12 Å, order 1.14", "Rh–Si 2.35 Å, order 0.76"], "other_bonds_between_the_two": ["Rh–H 1.68 Å, order 0.45"], "charge_on_the_first_reactants_atoms_e": -0.01, "structure_Å": "Rh 0.00 0.00 0.00; C 3.39 -2.01 -1.84; H 2.87 -2.31 -2.76; H 4.06 -2.81 -1.52; H 3.97 -1.11 -2.08; C 2.36 -1.66 -0.79; O 1.55 -0.73 -1.12; C 2.36 -2.35 0.43; H 3.11 -3.12 0.58; C 1.46 -2.12 1.48; C 1.58 -2.93 2.76; H 2.40 -3.66 2.72; H 0.63 -3.46 2.94; H 1.74 -2.24 3.60; O 0.51 -1.28 1.49; Si -1.86 0.80 -0.62; H -0.32 1.07 -1.26; H -2.85 -0.09 -1.29; H -2.45 2.16 -0.70; Si -0.97 1.05 1.87; H -1.54 0.04 2.80; H 0.24 1.68 2.48; H -1.99 2.15 1.81"}]}, {"whole_spin": "triplet", "tries": 72, "path": "The lowest found. A lower one may exist."}], "rates": {"whole_spin": "triplet", "no_saddle": "The methods enter only by the reaction's free energy, so their agreement says nothing of the rate's error.", "°C": [100, 200, 300, 400], "log10_rate_constant_cm3_per_molecule_and_s": {"hard spheres": [-9.5, -9.4, -9.4, -9.4]}, "ωB97M-V_log10_chance_per_collision": [0.0, 0.0, 0.0, 0.0], "ωB97M-V_limited_at_300_°C_by": "the reactants' meeting, so this is only a ceiling, and the need to line up can make the real rate far lower"}, "doubts": ["A single product has to lose its energy in collisions, so at a reactor's low pressure the rate can be far lower, or the product may fall apart in another way.", "Some of these results are doubtful; see the notes after them."], "notes_on_the_results": {"doubts": ["Rh(acac) is lower as a singlet in PW6B95-D3(BJ) (4 kJ/mol) and r²SCAN-D4 (6 kJ/mol), but every method's values are for the triplet.", "In ωB97X-D3(BJ) Rh(SiH3)2(acac) has a singlet form at least 14 kJ/mol lower, in which one Si–H bond has parted and a new Si–Si bond has formed, so it may not last.", "A stage of the singlet path has no saddle in DFT, and its rate takes that stage to be no bottleneck.", "The rate is the triplet path's, which the products in their lowest spins can reach only by a change of spin. That crossing wasn't calculated, and can make it far slower, unless they can first form in that spin at little cost.", "In the product the parted bond is only 0.42 Å longer than it was, so some of it remains, as a bridge or as in a σ complex."]}, "run_times": ["search over shapes, conformers and spins, with the learned potential OrbMol-v2, 3 runs (8 to 23 atoms): 16 to 90 s each on 4 vCPUs (Intel Xeon).", "ωB97X-D3(BJ) relaxations and vibrations, and single points in four functionals, in PySCF (15 atoms): 2,084 s on 8 vCPUs (AMD EPYC).", "ωB97X-D3(BJ) relaxations and vibrations, and single points in four functionals, in PySCF (8 atoms): 60 s on 4 vCPUs (AMD EPYC).", "ωB97X-D3(BJ) relaxations and vibrations, and single points in four functionals, in PySCF (23 atoms): 5,099 s on 16 vCPUs (AMD EPYC).", "search for a reaction's path, with the learned potential OrbMol-v2, 2 runs (23 atoms): 311 to 324 s each on 16 vCPUs (Intel Xeon).", "ωB97X-D3(BJ) single points along a path, and a saddle search from its top, in PySCF (23 atoms): 3,595 s on 16 vCPUs (Intel Xeon).", "ωB97X-D3(BJ) saddle search and vibrations, and single points in four functionals, in PySCF (23 atoms): 1,549 s on 16 vCPUs (AMD EPYC).", "ωB97X-D3(BJ) single points along a path, in PySCF (23 atoms): 6,491 s on 16 vCPUs (AMD EPYC)."]}